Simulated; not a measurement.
{"formula": "Fr2PoBr6", "space_group": "Fm-3m", "property": "band gap", "method": {"name": "HSE06, without phonons or spin–orbit coupling, but for the values that name the coupling", "program": "dft", "known_error": "We have no test against measurement on compounds of Po or At, and in our tests on 56 of Tl, Pb or Bi, HSE06 without spin–orbit coupling missed the measured gap by 0.5 eV on average, and was usually too wide."}, "notes": ["The change that spin–orbit coupling makes to the gap is from HSE06 made self-consistent with it.", "In our tests on 16 gaps under 4 eV, HSE06 with the coupling was 0.2 eV narrower than measured on average, and it can be 1 eV narrower in an ionic crystal.", "The remaining notes are on the crystal's structure and ground state.", "Nearly all the compounds of Fr and Po from which the hull is built are copies of like elements' compounds, so a missing competing phase is likelier than usual."], "structure": {"cell": {"a": 11.044}, "sites": [["Fr", "8c", 0.25, 0.25, 0.25], ["Po", "4a", 0, 0, 0], ["Br", "24e", 0.251, 0, 0]], "relaxed_in": "r²SCAN+rVV10", "starting_structure": "a guess, made by putting other elements into another crystal's structure, with its cell estimated from like compounds, by learned potentials and a fit to DFT's volumes"}, "values": {"band_gap_eV": 3.21, "gap_type": "indirect", "valence_top_at": "W", "conduction_bottom_at": "L", "least_direct_gap_eV": 3.47, "least_direct_gap_at": "L", "band_gap_with_spin_orbit_eV": 2.38, "least_direct_gap_with_spin_orbit_eV": 2.69}, "ground_state": {"method": "r²SCAN+rVV10", "program": "dft", "energy_above_hull_meV_per_atom": 0, "band_gap_eV": 2.78, "band_gap_with_spin_orbit_eV": 2.01, "magnetic_order": "none"}, "run_times": {"this_property": ["HSE06 single point with band energies, 2 runs (9 atoms): 17 s (16 k-points, bands at 2 k-points) and 29 s (3×3×3 k-mesh, bands at 3 k-points) on 16 vCPUs (Intel Xeon).", "HSE06+SOC single point with band energies (9 atoms, 16 k-points, bands at 2 k-points): 4.0 min on 32 vCPUs (Intel Xeon).", "Together these used 2.3 vCPU-hours."]}}